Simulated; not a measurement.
{"material": "P-4m2 CdZnTe₂(100) [zincblende (110)] on P-4m2 InGaSb₂(100) [zincblende (110)]", "family": "junctions of semiconductors and insulators", "design": {"substrate": "InGaSb2", "film": "CdZnTe2", "fit": 1}, "method": "One abrupt interface between two stoichiometric slabs in vacuum, at 0 K, with the film strained to the substrate. Indices are on the axes of each space group's standard setting. Each crystal was relaxed beforehand in r²SCAN+rVV10 in VASP. The learned potential PET-MAD ranked its faces and endings, and with D3 chose the arrangement, and but for magnetic metals and some other magnets set the film's thinning and inner displacements and each slab's far face, which DFT holds as they are. r²SCAN+rVV10 in our DFT code (PAW, 480 eV, dipole correction) relaxed up to 6 Å on each side of the interface, and the same atoms of each slab alone, for up to three pairs of endings. The values are those of the pair with the highest work of separation less the cost of its two cuts, which is the potential's less what the bare slabs gain in DFT. Band edges are those of the unstrained bulk crystals in HSE06, plus any spin–orbit shift from r²SCAN in VASP, lined up by the atoms' potentials in each slab's middle, and followed to the interface along any field there.", "check_against_measurements": {"summary": "The valence offsets were compared with published measurements on 103 pairs, whatever face was measured, and the conduction offsets on 40, many of them derived from measured gaps. They were 0.91 and 0.93 eV off (root mean square). Half of the valence offsets were within 0.38 eV, but 19 missed by over 1 eV, and the worst by 3.9 eV. Sorted afterwards, those with a face that is said to be made neutral by a partly filled plane, or with a warning of a field, did no better than predicting no change, and those with a gap of over 6 eV were about 1.2 eV off. The work and the dipole are unchecked. About a fifth of the library was added after this comparison: most of its magnets, ordered alloys and semimetals, every crystal of over 24 atoms, and those with Pr, Nd or a noble gas.", "properties": {"valence offset": {"bar": "missed, with a mean error in a change of 0.92 eV, against a bar of 0.35 and 1.76 for predicting no change", "least_change_taken_as_resolved": "0.95 eV"}, "conduction offset": {"bar": "missed, with a mean error in a change of 0.70 eV, against a bar of 0.35 and 1.42 for predicting no change", "least_change_taken_as_resolved": "0.95 eV"}}}, "warnings": ["Under this face, InGaSb₂'s ordered cell has planes with unlike shares of In and Ga, where a random alloy's are alike. So its bare levels and the values belong to this ordering and ending, and needn't be the alloy's.", "Under this face, CdZnTe₂'s ordered cell has planes with unlike shares of Cd and Zn, where a random alloy's are alike. So its bare levels and the values belong to this ordering and ending, and needn't be the alloy's.", "InGaSb₂ is a small ordered cell, which stands for a crystal whose mixed atoms are usually disordered. Its gap and band edges may differ from a random one's by a few tenths of an eV.", "CdZnTe₂ is a small ordered cell, which stands for a crystal whose mixed atoms are usually disordered. Its gap and band edges may differ from a random one's by a few tenths of an eV.", "Nothing tests how far the two crystals would react in time, or whether this interface could be grown. Other faces, endings or oxygen contents can give very different values."], "caution": "Some of these results are doubtful; see the notes after them.", "substrate": {"formula": "InGaSb2", "space_group": "P-4m2", "lattice_lengths_A": [4.445, 4.445, 6.388], "face": "(100)", "cells_in_the_ending": 1, "outer_planes_before_relaxing": "GaSb, InSb at 2.2 Å", "on_the_relaxed_bare_face": "each element's outermost atom lies at a depth of 0.0 Å for Sb, 0.9 Å for Ga and 2.4 Å for In", "hse06_gap_eV": 0.11, "r2scan_rvv10_gap_without_spin_orbit_coupling_eV": 0.06, "spin_orbit_coupling_included": true, "bare_ionisation_energy_eV": 4.59, "bare_electron_affinity_eV": 4.48}, "film": {"formula": "CdZnTe2", "space_group": "P-4m2", "lattice_lengths_A": [4.431, 4.431, 6.381], "face": "(100)", "cells_in_the_ending": 1, "outer_planes_before_relaxing": "ZnTe, CdTe at 2.2 Å", "on_the_relaxed_bare_face": "each element's outermost atom lies at a depth of 0.0 Å for Te, 0.8 Å for Zn and 2.3 Å for Cd", "note": "The lattice lengths are the unstrained crystal's, and the bare levels the strained film's.", "hse06_gap_eV": 1.53, "r2scan_rvv10_gap_without_spin_orbit_coupling_eV": 1.36, "spin_orbit_coupling_included": true, "bare_ionisation_energy_eV": 5.43, "bare_electron_affinity_eV": 3.9}, "fit": "1 cell of CdZnTe₂(100) on 1 of InGaSb₂(100), with [010] along [010], in 28.4 Å² and 40 atoms; the film is strained by +0.3% and +0.1% in the plane and +0.0% along its normal", "values": {"valence_offset_eV": -0.76, "conduction_offset_eV": 0.66, "work_of_separation_J_per_m2": 0.98, "shortest_distance_across_A": 2.61, "interface_dipole_eV": 0.08, "alignment": "straddling (type I), with the lower conduction edge in InGaSb₂ and the higher valence edge in InGaSb₂"}, "standard_errors": {"work_of_separation_J_per_m2": 0.01, "valence_offset_eV": 0.01, "conduction_offset_eV": 0.01, "interface_dipole_eV": 0.07, "shortest_distance_across_A": 0.08}, "definitions": {"valence_offset_eV": "The film's valence edge less the substrate's.", "conduction_offset_eV": "The film's conduction edge less the substrate's.", "work_of_separation_J_per_m2": "The energy to part the interface into two relaxed slabs, with the film still strained.", "shortest_distance_across_A": "The shortest distance between an atom of the substrate and one of the film.", "interface_dipole_eV": "How far joining raises the film's levels against the substrate's, from where a common vacuum level puts them.", "standard_errors": "Rough allowances for tied endings, a field in a slab, charge in r²SCAN's bands or a semimetal's gap on the k-mesh. They aren't statistical, and leave out the method's own error."}, "search": ["the learned potential PET-MAD, with D3's dispersion, relaxed 64 placings of 4 pairs of endings, and has a work of separation of 1.01 J/m² for this one", "InGaSb₂ ends, before relaxing and in one cell of its face, in GaSb, InSb at 2.2 Å", "CdZnTe₂ ends, before relaxing and in one cell of its face, in ZnTe, CdTe at 2.2 Å", "InGaSb₂'s indices are on its ordered cell's axes, and its (100) is the (110) face of its parent zincblende", "CdZnTe₂'s indices are on its ordered cell's axes, and its (100) is the (110) face of its parent zincblende"], "other_endings": ["in the same DFT with InGaSb₂ ending in InSb, GaSb at 2.2 Å and CdZnTe₂ ending in CdTe, ZnTe at 2.2 Å, which ranks 0.02 J/m² behind: valence offset −0.78 eV, conduction offset +0.64 eV, dipole +0.10 eV and work of separation 0.96 J/m², with a bare ionisation energy of 4.44 eV for InGaSb₂, a bare ionisation energy of 5.32 eV for CdZnTe₂ and Cd–Sb nearest across (its joined cell's furthest atom, of Te, moved 0.15 Å)", "in the same DFT with InGaSb₂ ending in InSb, GaSb at 2.2 Å, which ranks 0.02 J/m² behind: valence offset −0.76 eV, conduction offset +0.65 eV, dipole +0.22 eV and work of separation 0.96 J/m², with a bare ionisation energy of 4.44 eV for InGaSb₂ and Zn–Sb nearest across (its joined cell's furthest atom, of In, moved 0.11 Å)", "another pair of endings ties with the first, in this ranking or in the potential's alone, so its values could have come first"], "bonding": "shortest distance across 2.61 Å (Zn–Sb, the film's atom first); contacts within 1.17 times their covalent radii and 0.7 Å of both atoms' shortest: Zn–Sb 3.5 per nm² at 2.61 Å, Te–Ga 3.5 per nm² at 2.71 Å", "structure": {"cell_A": [[4.445, 0.0, 0.0], [0.0, 6.388, 0.0], [0.0, 0.0, 56.0]], "symbols": "In Sb Ga Sb In Sb Ga Sb In Sb Ga Sb In Sb Ga Sb In Sb Ga Sb Cd Te Zn Te Cd Te Zn Te Cd Te Zn Te Cd Te Zn Te Cd Te Zn Te", "substrate_atoms": 20, "positions_from_the_learned_potential_A": [[4.44, 5.94, 7.58], [2.22, 4.46, 6.83], [2.23, 3.25, 9.21], [0.0, 1.75, 9.27], [0.0, 0.0, 11.49], [2.22, 4.68, 11.49], [2.22, 3.19, 13.71], [0.0, 1.71, 13.71], [0.0, 0.0, 15.93], [2.22, 4.68, 15.93], [2.22, 3.19, 18.15], [0.0, 1.71, 18.15], [0.0, 0.0, 20.38], [2.22, 4.68, 20.38], [2.21, 3.18, 22.59], [4.44, 1.7, 22.61], [4.43, 0.03, 24.87], [2.21, 4.7, 24.77], [2.2, 3.15, 26.93], [4.42, 1.67, 27.14], [2.17, 2.62, 48.45], [4.4, 1.18, 49.17], [4.4, 6.32, 46.87], [2.18, 4.84, 46.81], [2.18, 3.08, 44.61], [4.4, 1.36, 44.61], [4.41, 6.28, 42.4], [2.18, 4.82, 42.4], [2.18, 3.08, 40.18], [4.4, 1.36, 40.18], [4.41, 6.28, 37.97], [2.18, 4.82, 37.97], [2.18, 3.08, 35.75], [4.4, 1.36, 35.76], [4.4, 6.26, 33.58], [2.18, 4.8, 33.52], [2.19, 3.08, 31.3], [4.41, 1.35, 31.38], [4.41, 6.36, 29.13], [2.19, 4.83, 29.05]], "relaxed_positions_A": [[4.44, 5.94, 7.58], [2.22, 4.46, 6.83], [2.23, 3.25, 9.21], [0.0, 1.75, 9.27], [0.0, 0.0, 11.49], [2.22, 4.68, 11.49], [2.22, 3.19, 13.71], [0.0, 1.71, 13.71], [0.0, 0.0, 15.93], [2.22, 4.68, 15.93], [2.22, 3.19, 18.15], [0.0, 1.71, 18.15], [0.0, 0.0, 20.38], [2.22, 4.68, 20.38], [2.21, 3.19, 22.58], [4.44, 1.7, 22.61], [4.43, 0.03, 24.88], [2.21, 4.7, 24.78], [2.2, 3.15, 26.93], [4.42, 1.68, 27.16], [2.18, 2.62, 48.47], [4.4, 1.17, 49.19], [4.4, 6.31, 46.89], [2.18, 4.83, 46.83], [2.19, 3.08, 44.63], [4.41, 1.35, 44.63], [4.41, 6.27, 42.42], [2.19, 4.81, 42.42], [2.19, 3.08, 40.2], [4.41, 1.35, 40.2], [4.41, 6.27, 37.99], [2.19, 4.81, 37.99], [2.19, 3.08, 35.77], [4.41, 1.35, 35.77], [4.41, 6.25, 33.59], [2.19, 4.79, 33.53], [2.19, 3.08, 31.29], [4.41, 1.35, 31.4], [4.42, 6.36, 29.13], [2.2, 4.83, 29.05]], "largest_force_eV_per_A": 0.013}, "notes_on_the_results": {"warnings": ["r²SCAN inverts InGaSb₂'s bands, at least with spin–orbit coupling, so its shifts are those of its p and s levels at Γ, which were told apart once beforehand. Its edges are less sure for that."]}, "run_times": ["structure search with the learned potential PET-MAD and D3 (40 atoms): 124 s on 16 vCPUs (AMD EPYC).", "r²SCAN+rVV10 potentials and edges of a bulk crystal in our DFT code, 2 runs (4 atoms): 4 to 5 s each on 16 vCPUs (AMD EPYC).", "HSE06 band edges of a bulk crystal in our DFT code, 2 runs (4 atoms): 6 to 8 s each on 16 vCPUs (AMD EPYC).", "r²SCAN+rVV10 relaxation of a slab in our DFT code, 7 runs (20 to 40 atoms): 18 to 130 s each on 16 vCPUs (AMD EPYC, Intel Xeon).", "r²SCAN+rVV10 single point of a slab in our DFT code, 7 runs (20 to 40 atoms): 16 to 65 s each on 16 vCPUs (AMD EPYC, Intel Xeon)."]}